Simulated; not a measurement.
{"series": "The slip by [1 0 0] on (0 1 3) in C11b crystals", "what_changes": "the crystal", "about": "These values are gathered from the members' own records, and the series may have further members that aren't given here. A pair of members is compared in the methods that have both. The methods disagree on it if two put it in opposite orders, each by more than any stated margin, and it's otherwise too close to tell if one is within that margin. Signs are counted likewise. A percentage is null where the mean size is within the margin. Agreement between methods doesn't show that they're right.", "quantities": [{"quantity": "the highest energy on the straight path, in mJ/m²", "methods_and_checks": ["r²SCAN relaxed a member in the DFT code, with plane waves and PAW, and any other functional is a single point on that structure, scaled to its own volume but for HSE06 and TASK. The energy of slip hasn't been checked against measurements."], "members": [{"member": "MoSi2", "r2SCAN": 3156.0, "PBEsol": 3052.0, "RPBE": 2780.0, "LDA": 3084.0}, {"member": "WSi2", "r2SCAN": 3319.0, "PBEsol": 3149.0, "RPBE": 2877.0, "LDA": 3192.0}], "agreement": {"margin": 5.0, "all methods": {"on_each_member's_sign": {"agree": 2, "disagree": 0}, "on_each_pair's_order": {"agree": 1, "disagree": 0}}, "PBEsol against r2SCAN": {"on_each_member's_sign": {"agree": 2, "disagree": 0}, "on_each_pair's_order": {"agree": 1, "disagree": 0}, "mean_difference": -137.0, "mean_absolute_difference_as_percent_of_the_mean_size": 4.2, "mean_absolute_difference_in_changes_between_members_as_percent_of_their_mean_size": 40.5}, "RPBE against r2SCAN": {"on_each_member's_sign": {"agree": 2, "disagree": 0}, "on_each_pair's_order": {"agree": 1, "disagree": 0}, "mean_difference": -409.0, "mean_absolute_difference_as_percent_of_the_mean_size": 12.6, "mean_absolute_difference_in_changes_between_members_as_percent_of_their_mean_size": 40.5}, "LDA against r2SCAN": {"on_each_member's_sign": {"agree": 2, "disagree": 0}, "on_each_pair's_order": {"agree": 1, "disagree": 0}, "mean_difference": -99.5, "mean_absolute_difference_as_percent_of_the_mean_size": 3.1, "mean_absolute_difference_in_changes_between_members_as_percent_of_their_mean_size": 33.7}}}]}